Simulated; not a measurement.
{"formula": "Mg2In5", "space_group": "P4/mbm", "property": "orbital make-up of the electronic states", "method": {"name": "r²SCAN, with Löwdin's projections of the states", "program": "our DFT code", "known_error": "In our tests on 61 crystals, our DFT code and VASP agreed within 0.05 eV on a centre and 1 point on a share nine times in ten, but another choice of orbitals often changes a share by 10 to 60% of itself, and typically moves a centre by 0.1 eV, or by 0.3 for an early metal's d and 0.7 for a metal's p."}, "notes": ["Our DFT code projects the states on free atoms' orbitals, made orthogonal by Löwdin's method, and our own script averages over energy, so counts and shares are approximate.", "A shell's centre is the mean energy of the middle 80% of its filled states, over all its element's atoms, and its marks are the means around their 10% and 90% points. Its count includes its share of the bonds, so a formally empty shell has one too.", "Energies are from the Fermi level, and states are counted down to −17 eV. A shell may have gaps between its marks, so its centre is a mean and needn't be a level. Weight in a distant band can pull a mark far out, and the centre too.", "Densities of states are of both spins, and are converged to about 5%, except beside narrow peaks and in dips. Those at the Fermi level are averaged over about 0.1 eV, so beside a steep edge they take in its tail.", "The rest of the states lies in shells that aren't named, such as most elements' outer s, or in no orbital, as between the atoms. Most metals' empty p shells aren't projected on, so their neighbours' counts and shares take in part of that weight.", "These states are calculated without spin–orbit coupling, which would split In 5p."], "values": {"filled_shells": {"In 5s": {"electrons_per_atom": 1.3, "centre_eV": -5.17, "lower_mark_eV": -8.4, "upper_mark_eV": -1.3}, "In 5p": {"electrons_per_atom": 2.2, "centre_eV": -3.06, "lower_mark_eV": -7.1, "upper_mark_eV": -0.5}}, "states_at_the_fermi_level_per_eV_per_atom": 0.41, "mean_states_per_eV_per_atom_in_ranges_from_the_fermi_level": {"−1.5 to 0 eV": 0.42, "−0.3 to 0 eV": 0.43, "0 to 0.3 eV": 0.38, "0 to 1.5 eV": 0.39}, "shares_at_the_fermi_level_percent": {"In 5p": 76, "In 5s": 15, "the rest": 9}, "states_at_the_fermi_level_per_eV_per_atom_of_its_element": {"In 5s": 0.087, "In 5p": 0.43}}, "structure": {"cell": {"a": 10.381, "c": 3.173}, "sites": [["Mg", "4g", 0.1785, 0.6785, 0], ["In", "2c", 0, 0.5, 0.5], ["In", "8j", 0.065, 0.2038, 0.5]], "relaxed_in": "r²SCAN", "starting_structure": "a guess, made by putting other elements into another crystal's structure, and relaxing or resizing it with learned potentials"}, "ground_state": {"method": "r²SCAN", "program": "our DFT code", "energy_above_hull_meV_per_atom": 0, "magnetic_order": "none"}, "notes_on_the_results": {"notes": ["Within 1.5 eV of the Fermi level the density of states, per eV and atom and averaged over about 0.1 eV, is highest (0.45) at −0.45 eV. Within 1.5 eV of the Fermi level it is lowest (0.37) at +0.85 eV."]}, "run_times": {"this_property": ["Our DFT code, r²SCAN single point with density of states (14 atoms, 176 k-points, 1,029-point k-mesh for the density of states): 30 s on 16 vCPUs (AMD EPYC)."]}}